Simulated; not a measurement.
{"title": "The binding of F–O pairs in NiSi", "host": {"structure": "MnP type", "space_group": "Pnma (62)", "sites_in_the_supercell": 96, "its_shortest_side_Å": 11.1}, "method": "Plane-wave PAW DFT in VASP 6.6.1, at 0 K and with no zero-point energy, in one periodic supercell of the ideal crystal. The learned potential PET-MAD proposed starts, and r²SCAN relaxed them. PBEsol and RPBE are single points on those structures, scaled to each one's own volume, and might themselves prefer others. All three share r²SCAN's corrections for a denser k-mesh and for elastic images. Relaxations were at a fixed lattice, at 420 eV on a 3×3×3 Γ-centred mesh. The pairs' began shaken, and any symmetry that they nearly ended with was then made exact. The guests' values are from final single points at 500 eV, on a 4×4×4 shifted mesh, with Gaussian smearing of 0.2 eV extrapolated to none. The denser mesh is 6×6×6 shifted, with r²SCAN's density held, so VASP warns of its stress and forces, which aren't used. The ratios of the host's axes are r²SCAN's in our DFT code, another code. The potential relaxed 29 placings of the pair, and r²SCAN 5 of those: the nearest few, and the potential's lowest. So a lower form, or a bound one further apart, can have been missed. Of the forms that the potential's lowest led to, 1 lay over 0.12 eV above r²SCAN's lowest at the relaxations' settings, and went no further. Sites are compared without the correction for images, in the limit where the host is rich in Si, and another composition can favour another site. No run with a guest had spin.", "definitions": "A binding energy is the total energy of the two lone guests' cells, less that of the pair's cell and the perfect one, so it's positive where they attract. It's corrected for each cell's elastic energy with its periodic images, by point dipoles in an anisotropic continuum, from r²SCAN's stresses and stiffness in all three methods. Each guest is on the site that r²SCAN found lowest for it alone, of those listed as tried, and may shift in a pair. Only the lowest place of each sort is given, and another, such as a second kind of void, can lie within 0.03 eV. The host lacks only the atoms that the guests replace. No further vacancy, antisite or third guest takes part, and nothing precipitates, though any of those may lie far lower. Spins are collinear, with no spin–orbit coupling. A relaxation volume is that by which the free crystal would swell, and a moment is that in the atom's own sphere. A guest's neighbours are the host's atoms up to 0.35 Å beyond its nearest. A lone guest's offset of under 0.1 Å from its site may only be left from a shaken start.", "lab_check": "Pairs in compounds haven't been checked against measurements.", "known_errors": "The cell's size is probably the largest error. Going from 108 to 256 atoms moved r²SCAN's binding energy of the closest pair by 0.004 eV (2%) for Al–Al in Cu and 0.005 (10%) for Cu–Cu in Al, but by 0.08 (48%) for Ti–O in Al, whose greatest fell by 0.06 (60%). So one of under about 0.1 eV may be the cell's, even where the methods agree. Relaxing at the coarser settings can leave 0.02 eV, which is 20% of a weak binding of 0.1 eV. In five cases, denser meshes moved r²SCAN's by up to 0.024 eV (at most 14% of a case's largest), and the other two methods', with the shared correction, by up to 0.04 (at most 42%). In two, a higher cutoff with harder datasets moved them by up to 0.008 eV (5%). Those tests moved a lone guest's relaxation volume by up to 1.3 Å³ (20%). A harder search with the same potential, from another seed, found no lower pair in 6 of 6 cases. All these tests were in Al or Cu, but for one of the self-consistent mesh in Mo. Halving the smearing moves a binding energy by 0.005 eV on average (5% of a weak one), and by up to 0.025. No second code has repeated these values.", "host's_volume_per_atom_Å³": {"r²SCAN": 11.9, "PBEsol": 11.84, "RPBE": 12.47}, "lone_guests_in_r²SCAN": {"F": {"site": "off-centre in a vacancy of Si", "other_sites_tried_eV_above_it": {"off-centre in a vacancy of Ni": 0.22, "between the sites": 0.85}, "neighbours_Å": "1 Ni at 2.02, 2 Ni at 2.13", "off_its_site_Å": 0.6, "Bader_charge": -0.74, "relaxation_volume_Å³": 2.2, "principal_elastic_dipoles_eV": [-3.5, -0.1, 6.9]}, "O": {"site": "off-centre in a vacancy of Ni", "other_sites_tried_eV_above_it": {"off-centre in a vacancy of Si": 1.65, "between the sites": 0.95}, "neighbours_Å": "1 Si at 1.74, 2 Si at 1.80", "off_its_site_Å": 1.14, "Bader_charge": -1.73, "relaxation_volume_Å³": 2.4, "principal_elastic_dipoles_eV": [-4.1, 2.2, 7.2]}}, "pairs": [{"distance_Å": 2.45, "binding_energy_eV": {"r²SCAN": 0.702, "PBEsol": 0.586, "RPBE": 0.675}, "of_which_the_corrections_eV": {"for_images": -0.019, "to_the_densest_mesh": -0.007}, "r²SCAN": {"their_sites'_distance_Å": 2.31, "shared_neighbours": 0, "change_in_relaxation_volume_Å³": 0.4, "host's_largest_move_Å": 0.17, "F": {"neighbours_Å": "1 Ni at 1.98, 1 Ni at 2.09, 1 Ni at 2.10", "off_its_site_Å": 0.7, "Bader_charge": -0.72}, "O": {"neighbours_Å": "2 Si at 1.67", "off_its_site_Å": 1.07, "Bader_charge": -1.62}}}, {"distance_Å": 2.47, "binding_energy_eV": {"r²SCAN": 0.995, "PBEsol": 0.963, "RPBE": 0.952}, "of_which_the_corrections_eV": {"for_images": 0.002, "to_the_densest_mesh": -0.019}, "r²SCAN": {"their_sites'_distance_Å": 2.26, "shared_neighbours": 0, "change_in_relaxation_volume_Å³": -3.5, "host's_largest_move_Å": 0.22, "F": {"neighbours_Å": "2 Ni at 2.11", "off_its_site_Å": 0.69, "Bader_charge": -0.73}, "O": {"neighbours_Å": "1 Si at 1.79, 2 Si at 1.80", "off_its_site_Å": 1.08, "Bader_charge": -1.7}}}, {"distance_Å": 4.47, "binding_energy_eV": {"r²SCAN": -0.109, "PBEsol": -0.099, "RPBE": -0.096}, "of_which_the_corrections_eV": {"for_images": 0.006, "to_the_densest_mesh": -0.011}, "r²SCAN": {"their_sites'_distance_Å": 4.04, "shared_neighbours": 0, "change_in_relaxation_volume_Å³": -0.4, "host's_largest_move_Å": 0.31, "F": {"neighbours_Å": "1 Ni at 2.04, 1 Ni at 2.12, 1 Ni at 2.14", "off_its_site_Å": 0.58, "Bader_charge": -0.74}, "O": {"neighbours_Å": "1 Si at 1.74, 1 Si at 1.78, 1 Si at 1.80", "off_its_site_Å": 1.15, "Bader_charge": -1.73}}}, {"distance_Å": 4.93, "binding_energy_eV": {"r²SCAN": 0.099, "PBEsol": 0.092, "RPBE": 0.091}, "of_which_the_corrections_eV": {"for_images": 0.065, "to_the_densest_mesh": -0.005}, "r²SCAN": {"their_sites'_distance_Å": 3.75, "shared_neighbours": 0, "change_in_relaxation_volume_Å³": 0.4, "host's_largest_move_Å": 0.35, "F": {"neighbours_Å": "1 Ni at 2.01, 2 Ni at 2.12", "off_its_site_Å": 0.65, "Bader_charge": -0.74}, "O": {"neighbours_Å": "1 Si at 1.74, 2 Si at 1.79", "off_its_site_Å": 1.17, "Bader_charge": -1.73}}}], "greatest_binding_energy_of_these_eV": {"r²SCAN": 0.995, "PBEsol": 0.963, "RPBE": 0.952}, "the_methods'_agreement": {"r²SCAN's_lowest_form_within_0.15_Å_of_the_closest": "attracts in r²SCAN, PBEsol and RPBE", "each_method's_lowest_form": "attracts in r²SCAN, PBEsol and RPBE", "methods_that_prefer_another_form_than_r²SCAN's_by_over_0.02_eV": "none"}, "pairing_constant": {"about": "The number of pairs over the product of the lone guests' numbers, all three counted per host atom, in a dilute solution at equilibrium. It's summed over the listed forms that bind, each by its number of orientations, and has no vibrational or magnetic entropy, so it's good only to an order of magnitude at best. It's less sure where a lone guest rattles on its site, as F does in Cu, whose 24 orientations could as well count as one. The guests may not move fast enough to reach it.", "log10_at_100_°C": {"r²SCAN": 13.7, "PBEsol": 13.3, "RPBE": 13.2}, "log10_at_400_°C": {"r²SCAN": 7.8, "PBEsol": 7.5, "RPBE": 7.4}}, "atoms_near_r²SCAN's_lowest_pair_Å": "F 0.00 0.00 0.00; O 0.82 0.00 -2.33; Si 2.05 0.00 -3.63; Si 0.08 1.63 -2.57; Si 0.08 -1.63 -2.57; Ni 0.96 1.67 0.86; Ni 0.96 -1.67 0.86; Ni -1.69 0.00 -1.94; Si 1.92 0.00 2.14; Ni 3.67 0.00 -1.94; Ni -1.69 1.73 1.58; Ni -1.69 -1.73 1.58; Ni 0.97 1.71 -4.76; Ni 0.97 -1.71 -4.76; Si 2.68 1.68 -0.69; Si 2.68 -1.68 -0.69; Si -2.48 1.64 -0.60; Si -2.48 -1.64 -0.60; Si -0.64 0.00 -5.33; Si -0.64 -3.28 0.28; Si -0.64 3.28 0.28", "doubts": ["Each guest replaces an atom of its own. The two weren't tried in place of a single atom, which may be lower.", "Some of these results are doubtful; see the notes after them."], "notes_on_the_results": {"doubts": ["Alone, F and O are each in effect an interstitial bound to a vacancy, so part of a binding may be to the vacancy.", "r²SCAN's binding energy is still +0.10 eV in the farthest form, so further shells, and the guests' periodic images, may matter too."]}, "run_times": ["a reference's energy against its size, by r²SCAN in VASP, 3 runs (4 to 8 atoms): 200 to 847 s each on 32 vCPUs (AMD EPYC).", "a reference's energy against its size, by PBEsol in VASP (8 atoms): 581 s on 32 vCPUs (AMD EPYC).", "a reference's energy against its size, by RPBE in VASP (8 atoms): 678 s on 32 vCPUs (AMD EPYC).", "a relaxation by r²SCAN at the quick settings, in VASP, 30 runs (96 to 97 atoms): 3,004 to 22,830 s each on 32 vCPUs (AMD EPYC, Intel Xeon).", "the strained host, for its stiffness, by r²SCAN in VASP, 6 runs (8 atoms): 1,081 to 1,292 s each on 32 vCPUs (AMD EPYC).", "tests of the perfect cell for a distortion and a moment, by r²SCAN in VASP (96 atoms): 10,578 s on 32 vCPUs (AMD EPYC).", "a single point by r²SCAN at the final settings, and on a denser mesh with its density held, in VASP, 16 runs (96 to 97 atoms): 3,361 to 16,614 s each on 32 vCPUs (AMD EPYC, Intel Xeon).", "a search with the learned potential PET-MAD, 13 runs: 36 to 211 s each on 8 vCPUs (AMD EPYC, Intel Xeon).", "a single point by PBEsol at the final settings, in VASP, 7 runs (96 atoms): 637 to 2,554 s each on 32 vCPUs (AMD EPYC, Intel Xeon).", "a single point by RPBE at the final settings, in VASP, 7 runs (96 atoms): 925 to 2,940 s each on 32 vCPUs (AMD EPYC, Intel Xeon)."]}